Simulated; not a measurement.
{"formula": "Ti4GaSb", "space_group": "P4/mcc", "property": "plasma frequency and Fermi velocity", "method": {"name": "r²SCAN", "program": "The DFT code and BoltzTraP2 26.3.1", "known_error": "In our tests on 28 metals, its plasma frequencies missed the measured ones by 13% in the median and were mostly too high, most of all in the magnets Fe and FeSn, at 1.7 and 2.6 times the measured."}, "notes": ["BoltzTraP2 interpolated the bands from 175 irreducible k-points. The sums over the Fermi surface are at 300 K, without spin–orbit coupling. The plasma frequency is Drude's, unscreened. All electrons are taken to have one mean free path λ, which isn't calculated. Correlations that make electrons heavier are left out.", "These are the figures of the magnetic order that is given, and can change much with that order."], "caution": "The crystal's structure or ground state is in some doubt; see the notes after the results.", "structure": {"cell": {"a": 6.286, "c": 5.444}, "sites": [["Ti", "8m", 0.1396, 0.3417, 0], ["Ga", "2a", 0, 0, 0.25], ["Sb", "2c", 0.5, 0.5, 0.25]], "relaxed_in": "r²SCAN", "starting_structure": "a guess, made by putting other elements into a structure that a learned potential had relaxed, and scaling its cell"}, "values": {"plasma_frequency_eV": 2.41, "rms_fermi_velocity_1e5_m_per_s": 2.72, "resistivity_times_mean_free_path_1e-16_ohm_m2": 24.0, "lowest_plasma_frequency_eV": 2.28, "highest_plasma_frequency_eV": 2.63, "resistivity_times_mean_free_path_along_best_axis_1e-16_ohm_m2": 20.6, "resistivity_times_mean_free_path_along_worst_axis_1e-16_ohm_m2": 26.1}, "ground_state": {"method": "r²SCAN", "program": "dft", "energy_above_hull_meV_per_atom": 192, "magnetic_order": "antiferromagnetic"}, "notes_on_the_results": {"notes": ["The plasma frequency is 2.28 eV in the ab plane and 2.63 along c, with a root mean square of 2.41. On their own k-mesh, these sums have 0.54 states per eV and atom at the Fermi level.", "The resistivity times λ is 26.1 × 10⁻¹⁶ Ω m² in the ab plane and 20.6 along c, with a harmonic mean of 24.0.", "The remaining notes are on the crystal's structure and ground state.", "Only some starts reach its moments, and DFT often gives such a metal moments that the real one lacks, so this one's may not be real."]}, "run_times": {"this_property": ["r²SCAN single point with band energies, 3 runs (12 atoms, 384 k-points, spin-polarised): from 32 s (bands at 75 k-points) to 35 s (bands at 320 k-points) on 16 vCPUs (AMD EPYC), summing to 1.7 min.", "BoltzTraP2, band interpolation and Boltzmann transport, 2 runs (12 atoms, 18 bands): 5 s (75 irreducible k-points) and 5 s (175 irreducible k-points) on 4 vCPUs (AMD EPYC).", "Together these used 28 vCPU-minutes."]}}